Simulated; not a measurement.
{"reaction": "HfH2Cl2 + SiH4 → HfH3Cl + SiH3Cl", "what": "Exchange of ligands in the gas: Cl on Hf changes places with H on the Si of SiH4.", "about": "One reaction of two uncharged molecules in the gas. The first is a precursor for atomic layer or chemical vapour deposition, a fragment of one or the product of its earlier exchanges, and the other a co-reactant, etchant, by-product or radical that it may meet. Such reactions run where doses overlap, and are only analogues of those on a surface. The reaction was listed by rule, so the same pair may react faster in another way, and its molecules may never have been made. Each is taken as a monomer, though some, such as BH3 and many of Al's, dimerise. Formulas show which atoms are joined, and no multiple bonds.", "method": {"program": "PySCF 2.15.1, in Gaussian basis sets with density fitting. Elements beyond Kr have scalar-relativistic core potentials, and lighter ones no relativity.", "search": "The learned potential OrbMol-v2 searched each molecule's shapes, conformers and spins. It sought the path from random guesses with the bonds half made, and by drawing the free molecules together, and followed each saddle down on both sides. Isomers of one complex are taken to interconvert freely.", "structures": "The lowest few forms of each molecule and the lowest path's saddles were relaxed in ωB97X-D3(BJ), in def2-TZVP with def2-SVP on C and H. So were that path's intermediates, and the reactants' complex and the deepest one where the potential binds them by over 34 kJ/mol, in one whole spin. That functional also gave the harmonic vibrations (by finite differences), the dipoles, the Mayer bond orders and the Hirshfeld charges, whose free atoms are spherical, spin-restricted Hartree–Fock ones.", "energies": "Single points on those structures in def2-TZVPD, with no counterpoise correction. ωB97M-V is the main method, and each molecule has the spin that is lowest in it. Open shells are unrestricted, and so is a singlet saddle, pair's complex or molecule with a partly filled d shell, where ωB97X-D3(BJ) finds that lower. Those states were tested for stability only in that functional, from which the others start. The d⁰ molecules of Cr, Ru and Os were tested too, unless a doubt says otherwise, but are taken as open shells only where all four functionals prefer that by 8 kJ/mol or more, since exact exchange favours it. Other singlet molecules are restricted and untested. r²SCAN has no exact exchange, and usually puts barriers too low. Spin–orbit coupling is left out, but for the levels of free O, OH and halogen atoms, which are from separate first-order PBE0 runs in our DFT code.", "CCSD(T)": "On restricted Hartree–Fock orbitals with a frozen core, in def2-TZVPP, plus MP2's change on going to def2-QZVPP. It isn't extrapolated to a complete basis. Transition metals' outer s and p shells, and the d shells of Ga to Br and In to I, are correlated in these valence bases with no counterpoise correction, which overbinds their saddles and complexes (by up to 26 kJ/mol, or 39%, in a few tests in MP2).", "thermal_terms": "Ideal gases at 1 bar, of rigid rotors with unscaled harmonic vibrations, each in one conformer. The entropy of modes under about 100 cm⁻¹ is damped by Grimme's formula. All the methods share these terms.", "rates": "Transition-state theory from the free reactants over each saddle, with Eckart's tunnelling. That is in series with their meeting, as hard spheres 5 Å across, and with the products' parting, by detailed balance with such a meeting (or for a single product, with its falling apart at kT/h). They're forward rates, in the limit of high pressure, with any complex in a steady state. An error of 10 kJ/mol changes one eightfold at 300 °C. The shared entropies' error can be tenfold too, and isn't in the spread."}, "known_errors": ["Against measurements on small molecules, ωB97M-V missed three of our five marks. Its reaction enthalpies are off by 7 kJ/mol on average (8%) in 27 cases with no transition metal, which passed, and by 20 (24%) in 14 with one, which missed. Its 16 rates of abstraction are off threefold on average, which passed. Its 12 other rates are off twentyfold, and their changes between like cases by 106%, which missed. The worst are its only two of transition metals: Ti(NMe2)4 with NH3 is ten million times too slow, for no known reason, and Fe(CO)4 with H2, which changes spin, 20,000 times too fast. Its 20 activation energies are off by 7 kJ/mol (42%), which missed. In that order CCSD(T), which lacks that Ti case, is off by 6%, 16%, elevenfold, eightfold and 21%. Four more cases have no calculated rate. Nearly all the rates are of silanes and germanes, and none is of Mo, W, Ru, Rh or Ir, nor of an exchange between centres, a silylation, an addition to an oxo or a transfer of O.", "In 47 random cases with a rate, most of them small, a separate search from other random starts gave one over ten times higher in 1 (2%), by 300,000 times, and over ten times lower in 2.", "DFT refines only the potential's lowest saddle for a stage, unless that fails. "], "molecules": {"HfH2Cl2": {"spin": "singlet", "reacting_bonds": ["Hf–Cl 2.32 Å, order 1.15"], "charges_e": ["Hf +0.69"], "dipole_D": 0.22, "symmetry_number": 2}, "SiH4": {"spin": "singlet", "reacting_bonds": ["Si–H 1.48 Å, order 0.96"], "charges_e": ["Si +0.29"], "dipole_D": 0.0, "symmetry_number": 12}, "HfH3Cl": {"spin": "singlet", "reacting_bonds": ["Hf–H 1.85 Å, order 0.97"], "charges_e": ["Hf +0.72"], "dipole_D": 0.52, "symmetry_number": 3}, "SiH3Cl": {"spin": "singlet", "reacting_bonds": ["Si–Cl 2.05 Å, order 1.13"], "charges_e": ["Si +0.34"], "dipole_D": 1.34, "symmetry_number": 3}}, "reaction_enthalpy_at_298_K_kJ_mol": {"ωB97M-V": 129.8, "PW6B95-D3(BJ)": 134.2, "PBE0-D3(BJ)": 132.9, "r²SCAN-D4": 137.9, "CCSD(T)": 137.6, "range": "8.1 kJ/mol, 6% of their mean size", "signs": "agree"}, "of_which_zero_point_kJ_mol": -1.8, "reaction_entropy_at_298_K_J_mol_K": 9.5, "ωB97M-V_reaction_free_energy_at_1_bar_kJ_mol": {"100 °C": 126.1, "200 °C": 124.8, "300 °C": 123.5, "400 °C": 122.0}, "paths": [{"whole_spin": "singlet", "tries": 192, "path": "The lowest found. A lower one may exist.", "stages": [{"saddle_between": "the reactants' complex and the products' complex, by descents in DFT", "imaginary_mode_cm-1": "207i", "enthalpy_over_the_free_reactants_at_298_K_kJ_mol": {"ωB97M-V": 105.6, "PW6B95-D3(BJ)": 94.4, "PBE0-D3(BJ)": 92.7, "r²SCAN-D4": 97.7, "CCSD(T)": 107.0, "range": "14.3 kJ/mol, 14% of their mean size", "signs": "agree"}, "of_which_zero_point_kJ_mol": 10.0, "entropy_at_298_K_J_mol_K": -151.8, "parting": ["Hf–Cl 2.57 Å, order 0.50", "Si–H 1.67 Å, order 0.49"], "forming": ["Hf–H 1.95 Å, order 0.43", "Si–Cl 2.28 Å, order 0.73"], "other_bonds_between_the_two": ["Hf–Si 2.80 Å, order 0.33", "Hf–H 2.29 Å, order 0.16"], "charge_on_the_first_reactants_atoms_e": -0.05, "structure_Å": "Hf 0.00 0.00 0.00; Cl 1.64 -1.08 1.26; Cl -2.35 0.27 -1.02; H 0.66 -0.07 -1.73; H 0.11 1.73 0.60; Si -2.52 -0.42 1.15; H -1.27 -1.37 0.56; H -2.93 -1.65 1.87; H -1.42 0.46 1.74; H -3.71 0.46 1.26"}], "lowest_complexes_found": [{"what": "the products' complex", "enthalpy_over_the_free_reactants_at_298_K_kJ_mol": {"ωB97M-V": 100.7, "PW6B95-D3(BJ)": 89.8, "PBE0-D3(BJ)": 87.5, "r²SCAN-D4": 93.3, "range": "13.2 kJ/mol, 14% of their mean size", "signs": "agree"}, "entropy_at_298_K_J_mol_K": -142.4, "parting": ["Hf–Cl 2.69 Å, order 0.34", "Si–H 1.88 Å, order 0.33"], "forming": ["Hf–H 1.89 Å, order 0.61", "Si–Cl 2.12 Å, order 0.94"], "other_bonds_between_the_two": ["Hf–Si 2.82 Å, order 0.32", "Hf–H 2.18 Å, order 0.20"], "charge_on_the_first_reactants_atoms_e": -0.03}]}], "rates": {"°C": [100, 200, 300, 400], "log10_rate_constant_cm3_per_molecule_and_s": {"ωB97M-V": [-29.2, -25.9, -23.7, -22.2], "PW6B95-D3(BJ)": [-28.0, -24.7, -22.7, -21.3], "PBE0-D3(BJ)": [-27.8, -24.5, -22.6, -21.2], "r²SCAN-D4": [-28.5, -25.1, -23.0, -21.6], "CCSD(T)": [-29.4, -26.1, -23.9, -22.3], "range": [1.6, 1.6, 1.3, 1.1]}, "ωB97M-V_log10_chance_per_collision": [-19.8, -16.6, -14.5, -13.0], "ωB97M-V_limited_at_300_°C_by": "a saddle", "ωB97M-V_tunnelling_factor_at_the_highest_saddle": [1.0, 1.0, 1.0, 1.0]}, "run_times": ["search over shapes, conformers and spins, with the learned potential OrbMol-v2, 4 runs (5 atoms): 12 to 21 s each on 4 vCPUs (AMD EPYC, Intel Xeon).", "ωB97X-D3(BJ) relaxations and vibrations, and single points in four functionals, in PySCF, 4 runs (5 atoms): 24 to 98 s each on 4 vCPUs (AMD EPYC).", "search for a reaction's path, with the learned potential OrbMol-v2, 2 runs (10 atoms): 162 to 257 s each on 16 vCPUs (Intel Xeon).", "ωB97X-D3(BJ) saddle search and vibrations, and single points in four functionals, in PySCF (10 atoms): 1,105 s on 8 vCPUs (AMD EPYC).", "ωB97X-D3(BJ) relaxation of a complex, its vibrations, and single points in four functionals, in PySCF (10 atoms): 363 s on 8 vCPUs (AMD EPYC).", "CCSD(T) in a triple-zeta basis, and MP2 in that and a quadruple-zeta one, in PySCF (10 atoms): 430 s on 8 vCPUs (AMD EPYC).", "CCSD(T) in a triple-zeta basis, and MP2 in that and a quadruple-zeta one, in PySCF, 4 runs (5 atoms): 24 to 170 s each on 4 vCPUs (AMD EPYC, Intel Xeon)."]}